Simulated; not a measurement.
{"series": "Clusters of 3 atoms on TiN(111), with a full layer of F in the places of the next N", "what_changes": "the metal", "about": "These values are gathered from the members' own records, and the series may have further members that aren't given here. A pair of members is compared in the methods that have both. The methods disagree on it if two put it in opposite orders, each by more than any stated margin, and it's otherwise too close to tell if one is within that margin. Signs are counted likewise. A percentage is null where the mean size is within the margin. Agreement between methods doesn't show that they're right.", "quantities": [{"quantity": "heaped less flat, for the whole cluster (positive if flat is lower), in eV", "methods_and_checks": ["Slab DFT in our DFT code, on the lowest flat and heaped clusters that a search with learned potentials and DFT found. Each semilocal method relaxed those, and any hybrid's or VASP's values are single points. A positive binding is a gain. One that breaks or much stretches a bond of the slab counts as reacted, and is used only where no other was found, or where most clusters react. A cluster is heaped if an atom sits on top of others, or stands over 1.2 Å above one and clearly further from the slab, so an upright one counts. Any other is called flat, and can be tilted, puckered or even three-dimensional. Either may be a saddle. This method missed our own marks against measurements. In r²SCAN+rVV10, dimers' binding on metals had a median error of 47% (0.09 eV; always guessing the measured median gives 34%), too strong in 6 of 14, with the right sign in 10 of 11 changes over 0.1 eV. Lone atoms' binding, nearly all on metals, had a median error of 26% (0.53 eV; always guessing the measured median gives 15%), too strong in 21 of 26, with the right sign in 48 of 62 changes over 0.1 eV. Whether the flat cluster of six is the lower gave the observed wetting in 50 of 59 pairs, and wrongly said 'wets' in 9 and 'does not wet' in 0, while guessing that metals alone are wetted gets 50. No nitride, silica or passivated face was among these. The search can miss a form's lowest cluster, and the slab, its mesh or a sheet's cell can be too small. A search of twice the effort from another seed, on 25 random pairs whose surface mostly stays intact, ended over 0.1 eV lower for 8 of 129 structures and as much higher for 1 (by at most 1.2 eV, or 11% of that one's binding against free atoms). It found 6 forms that the first hadn't, and missed 3. With a denser mesh (and a metal one layer thicker) or a wider sheet, the binding per atom of 12 clusters of four against free atoms moved by at most 0.09 eV (2%). Heaped less flat moved by at most 0.11 eV (10% of its mean size), but for one case whose new search missed the lowest heap, by 2.0 eV."], "members": [{"member": "Ag", "r²SCAN+rVV10": -0.07, "RPBE": -0.09}, {"member": "Au", "note": "Its own record lists doubts.", "r²SCAN+rVV10": 0.28, "RPBE": 0.28, "PBEsol": 0.18}, {"member": "Co", "note": "A reacted structure lies 2.6 eV lower in r²SCAN+rVV10. Its own record lists doubts.", "r²SCAN+rVV10": -0.08}, {"member": "Cu", "note": "Its own record lists doubts.", "r²SCAN+rVV10": -0.4}, {"member": "Fe", "note": "A reacted structure lies 2.4 eV lower in r²SCAN+rVV10. Its own record lists doubts.", "r²SCAN+rVV10": 0.12, "RPBE": -0.16}, {"member": "In", "note": "Its own record lists doubts.", "r²SCAN+rVV10": 0.08, "PBEsol": -0.02}, {"member": "Mg", "note": "In RPBE a structure is from another search.", "r²SCAN+rVV10": -0.16, "RPBE": -0.19, "PBEsol": -0.11}, {"member": "Mn", "note": "A reacted structure lies 1.0 eV lower in r²SCAN+rVV10. Its own record lists doubts.", "r²SCAN+rVV10": -0.17, "RPBE": -0.29, "PBEsol": -0.36}, {"member": "Mo", "note": "A reacted structure lies 3.0 eV lower in r²SCAN+rVV10. Its own record lists doubts.", "r²SCAN+rVV10": 0.02, "PBEsol": 0.0}, {"member": "Ni", "note": "A reacted structure lies 2.8 eV lower in r²SCAN+rVV10. Its own record lists doubts.", "r²SCAN+rVV10": -0.02, "RPBE": -0.28}, {"member": "Pd", "note": "A reacted structure lies 1.3 eV lower in r²SCAN+rVV10. Its own record lists doubts.", "r²SCAN+rVV10": -0.34, "RPBE": 0.01}, {"member": "Sb", "note": "Its own record lists doubts.", "r²SCAN+rVV10": 0.05, "RPBE": 0.0, "PBEsol": 0.0}, {"member": "Sn", "note": "Its own record lists doubts.", "r²SCAN+rVV10": 0.08, "RPBE": 0.0, "PBEsol": 0.01}, {"member": "W", "note": "A reacted structure lies 6.0 eV lower in r²SCAN+rVV10. Its own record lists doubts.", "r²SCAN+rVV10": 0.13, "PBEsol": -0.12}], "agreement": {"margin": 0.05, "RPBE against r²SCAN+rVV10": {"on_each_member's_sign": {"agree": 4, "disagree": 1, "too_close_to_tell": 4}, "on_each_pair's_order": {"agree": 20, "disagree": 8, "too_close_to_tell": 8}, "mean_difference": -0.0544, "mean_absolute_difference_as_percent_of_the_mean_size": 92.2, "mean_absolute_difference_in_changes_between_members_as_percent_of_their_mean_size": 89.9}, "PBEsol against r²SCAN+rVV10": {"on_each_member's_sign": {"agree": 3, "disagree": 1, "too_close_to_tell": 4}, "on_each_pair's_order": {"agree": 16, "disagree": 2, "too_close_to_tell": 10}, "mean_difference": -0.0912, "mean_absolute_difference_as_percent_of_the_mean_size": 85.6, "mean_absolute_difference_in_changes_between_members_as_percent_of_their_mean_size": 65.1}}}, {"quantity": "binding per atom, against lone adatoms, in eV", "methods_and_checks": ["Slab DFT in our DFT code, on the lowest flat and heaped clusters that a search with learned potentials and DFT found. Each semilocal method relaxed those, and any hybrid's or VASP's values are single points. A positive binding is a gain. One that breaks or much stretches a bond of the slab counts as reacted, and is used only where no other was found, or where most clusters react. A cluster is heaped if an atom sits on top of others, or stands over 1.2 Å above one and clearly further from the slab, so an upright one counts. Any other is called flat, and can be tilted, puckered or even three-dimensional. Either may be a saddle. This method missed our own marks against measurements. In r²SCAN+rVV10, dimers' binding on metals had a median error of 47% (0.09 eV; always guessing the measured median gives 34%), too strong in 6 of 14, with the right sign in 10 of 11 changes over 0.1 eV. Lone atoms' binding, nearly all on metals, had a median error of 26% (0.53 eV; always guessing the measured median gives 15%), too strong in 21 of 26, with the right sign in 48 of 62 changes over 0.1 eV. Whether the flat cluster of six is the lower gave the observed wetting in 50 of 59 pairs, and wrongly said 'wets' in 9 and 'does not wet' in 0, while guessing that metals alone are wetted gets 50. No nitride, silica or passivated face was among these. The search can miss a form's lowest cluster, and the slab, its mesh or a sheet's cell can be too small. A search of twice the effort from another seed, on 25 random pairs whose surface mostly stays intact, ended over 0.1 eV lower for 8 of 129 structures and as much higher for 1 (by at most 1.2 eV, or 11% of that one's binding against free atoms). It found 6 forms that the first hadn't, and missed 3. With a denser mesh (and a metal one layer thicker) or a wider sheet, the binding per atom of 12 clusters of four against free atoms moved by at most 0.09 eV (2%). Heaped less flat moved by at most 0.11 eV (10% of its mean size), but for one case whose new search missed the lowest heap, by 2.0 eV."], "members": [{"member": "Ag", "r²SCAN+rVV10": 1.02, "RPBE": 0.79, "PBEsol": 1.11}, {"member": "Al", "note": "A reacted structure lies 3.4 eV lower in r²SCAN+rVV10. Its own record lists doubts.", "r²SCAN+rVV10": 0.49, "RPBE": 0.3, "PBEsol": 0.36}, {"member": "Au", "note": "Its own record lists doubts.", "r²SCAN+rVV10": 1.12, "RPBE": 1.05, "PBEsol": 1.21}, {"member": "Co", "note": "A reacted structure lies 2.6 eV lower in r²SCAN+rVV10. Its own record lists doubts.", "r²SCAN+rVV10": 0.79, "RPBE": 0.81}, {"member": "Cu", "note": "Its own record lists doubts.", "r²SCAN+rVV10": 1.46, "RPBE": 1.2, "PBEsol": 1.46}, {"member": "Fe", "note": "A reacted structure lies 2.4 eV lower in r²SCAN+rVV10. Its own record lists doubts.", "r²SCAN+rVV10": 1.05, "RPBE": 1.25}, {"member": "In", "note": "Its own record lists doubts.", "r²SCAN+rVV10": 0.32, "PBEsol": 0.27}, {"member": "Ir", "note": "The surface reacts, and a lower structure may well have been missed.", "r²SCAN+rVV10": 0.32, "RPBE": 0.36, "PBEsol": 0.49}, {"member": "Mg", "note": "In RPBE a structure is from another search.", "r²SCAN+rVV10": 0.43, "RPBE": 0.3, "PBEsol": 0.5}, {"member": "Mn", "note": "A reacted structure lies 1.0 eV lower in r²SCAN+rVV10. Its own record lists doubts.", "r²SCAN+rVV10": 0.87, "PBEsol": 1.11}, {"member": "Mo", "note": "A reacted structure lies 3.0 eV lower in r²SCAN+rVV10. Its own record lists doubts.", "r²SCAN+rVV10": 1.62, "RPBE": 2.01, "PBEsol": 2.78}, {"member": "Nb", "note": "In RPBE its lone adatom is another, from a wider search. The surface reacts, and a lower structure may well have been missed.", "r²SCAN+rVV10": 1.85, "RPBE": 1.3, "PBEsol": 2.1}, {"member": "Ni", "note": "A reacted structure lies 2.8 eV lower in r²SCAN+rVV10. Its own record lists doubts.", "r²SCAN+rVV10": 0.67, "RPBE": 0.86}, {"member": "Pd", "note": "A reacted structure lies 1.3 eV lower in r²SCAN+rVV10. Its own record lists doubts.", "r²SCAN+rVV10": 0.61}, {"member": "Pt", "note": "The surface reacts, and a lower structure may well have been missed.", "r²SCAN+rVV10": 0.94, "RPBE": 1.6, "PBEsol": 1.06}, {"member": "Rh", "note": "The surface reacts, and a lower structure may well have been missed.", "r²SCAN+rVV10": 0.99, "RPBE": -0.11, "PBEsol": 1.16}, {"member": "Ru", "note": "The surface reacts, and a lower structure may well have been missed.", "r²SCAN+rVV10": 1.38, "RPBE": 1.5, "PBEsol": 1.55}, {"member": "Sb", "note": "Its own record lists doubts.", "r²SCAN+rVV10": 1.72, "RPBE": 1.64, "PBEsol": 2.04}, {"member": "Sn", "note": "Its own record lists doubts.", "r²SCAN+rVV10": 1.63, "RPBE": 1.61, "PBEsol": 1.79}, {"member": "Ta", "note": "The surface reacts, and a lower structure may well have been missed.", "r²SCAN+rVV10": 1.7, "RPBE": 1.04, "PBEsol": 1.75}, {"member": "Ti", "note": "The surface reacts, and a lower structure may well have been missed.", "r²SCAN+rVV10": 1.28, "RPBE": 0.91, "PBEsol": 1.37}, {"member": "W", "note": "A reacted structure lies 6.0 eV lower in r²SCAN+rVV10. Its own record lists doubts.", "r²SCAN+rVV10": 2.87, "RPBE": 3.1, "PBEsol": 3.85}, {"member": "Zn", "r²SCAN+rVV10": 0.18, "RPBE": 0.01, "PBEsol": 0.19}], "agreement": {"margin": 0.04, "RPBE against r²SCAN+rVV10": {"on_each_member's_sign": {"agree": 18, "disagree": 1, "too_close_to_tell": 1}, "on_each_pair's_order": {"agree": 146, "disagree": 34, "too_close_to_tell": 10}, "mean_difference": -0.099, "mean_absolute_difference_as_percent_of_the_mean_size": 24.2, "mean_absolute_difference_in_changes_between_members_as_percent_of_their_mean_size": 59.6}, "PBEsol against r²SCAN+rVV10": {"on_each_member's_sign": {"agree": 19, "disagree": 0}, "on_each_pair's_order": {"agree": 157, "disagree": 7, "too_close_to_tell": 7}, "mean_difference": 0.208, "mean_absolute_difference_as_percent_of_the_mean_size": 19.5, "mean_absolute_difference_in_changes_between_members_as_percent_of_their_mean_size": 38.9}}}, {"quantity": "energy per atom over the bulk metal, in eV", "methods_and_checks": ["Slab DFT in our DFT code, on the lowest flat and heaped clusters that a search with learned potentials and DFT found. Each semilocal method relaxed those, and any hybrid's or VASP's values are single points. A positive binding is a gain. One that breaks or much stretches a bond of the slab counts as reacted, and is used only where no other was found, or where most clusters react. A cluster is heaped if an atom sits on top of others, or stands over 1.2 Å above one and clearly further from the slab, so an upright one counts. Any other is called flat, and can be tilted, puckered or even three-dimensional. Either may be a saddle. This method missed our own marks against measurements. In r²SCAN+rVV10, dimers' binding on metals had a median error of 47% (0.09 eV; always guessing the measured median gives 34%), too strong in 6 of 14, with the right sign in 10 of 11 changes over 0.1 eV. Lone atoms' binding, nearly all on metals, had a median error of 26% (0.53 eV; always guessing the measured median gives 15%), too strong in 21 of 26, with the right sign in 48 of 62 changes over 0.1 eV. Whether the flat cluster of six is the lower gave the observed wetting in 50 of 59 pairs, and wrongly said 'wets' in 9 and 'does not wet' in 0, while guessing that metals alone are wetted gets 50. No nitride, silica or passivated face was among these. The search can miss a form's lowest cluster, and the slab, its mesh or a sheet's cell can be too small. A search of twice the effort from another seed, on 25 random pairs whose surface mostly stays intact, ended over 0.1 eV lower for 8 of 129 structures and as much higher for 1 (by at most 1.2 eV, or 11% of that one's binding against free atoms). It found 6 forms that the first hadn't, and missed 3. With a denser mesh (and a metal one layer thicker) or a wider sheet, the binding per atom of 12 clusters of four against free atoms moved by at most 0.09 eV (2%). Heaped less flat moved by at most 0.11 eV (10% of its mean size), but for one case whose new search missed the lowest heap, by 2.0 eV."], "members": [{"member": "Ag", "r²SCAN+rVV10": 1.94, "RPBE": 1.21, "PBEsol": 1.93}, {"member": "Al", "note": "A reacted structure lies 3.4 eV lower in r²SCAN+rVV10. Its own record lists doubts.", "r²SCAN+rVV10": 2.17, "RPBE": 1.86, "PBEsol": 2.2}, {"member": "Au", "note": "Its own record lists doubts.", "r²SCAN+rVV10": 2.18, "RPBE": 1.34, "PBEsol": 2.19}, {"member": "Co", "note": "A reacted structure lies 2.6 eV lower in r²SCAN+rVV10. Its own record lists doubts.", "r²SCAN+rVV10": 3.16, "RPBE": 2.78}, {"member": "Cu", "note": "Its own record lists doubts.", "r²SCAN+rVV10": 2.46, "RPBE": 1.83, "PBEsol": 2.46}, {"member": "Fe", "note": "A reacted structure lies 2.4 eV lower in r²SCAN+rVV10. Its own record lists doubts.", "r²SCAN+rVV10": 3.19, "RPBE": 2.71}, {"member": "Ir", "note": "The surface reacts, and a lower structure may well have been missed.", "r²SCAN+rVV10": 2.44, "RPBE": 2.1, "PBEsol": 2.47}, {"member": "Mg", "note": "In RPBE a structure is from another search.", "r²SCAN+rVV10": 1.19, "RPBE": 1.01, "PBEsol": 1.21}, {"member": "Mo", "note": "A reacted structure lies 3.0 eV lower in r²SCAN+rVV10. Its own record lists doubts.", "r²SCAN+rVV10": 4.17, "RPBE": 3.63, "PBEsol": 4.28}, {"member": "Nb", "note": "In RPBE its lone adatom is another, from a wider search. The surface reacts, and a lower structure may well have been missed.", "r²SCAN+rVV10": 2.31, "RPBE": 1.95, "PBEsol": 2.35}, {"member": "Ni", "note": "A reacted structure lies 2.8 eV lower in r²SCAN+rVV10. Its own record lists doubts.", "r²SCAN+rVV10": 2.96, "RPBE": 2.46}, {"member": "Pd", "note": "A reacted structure lies 1.3 eV lower in r²SCAN+rVV10. Its own record lists doubts.", "r²SCAN+rVV10": 2.72, "RPBE": 2.03}, {"member": "Pt", "note": "The surface reacts, and a lower structure may well have been missed.", "r²SCAN+rVV10": 1.17, "RPBE": 0.66, "PBEsol": 1.4}, {"member": "Rh", "note": "The surface reacts, and a lower structure may well have been missed.", "r²SCAN+rVV10": 2.14, "RPBE": 2.3, "PBEsol": 2.4}, {"member": "Ru", "note": "The surface reacts, and a lower structure may well have been missed.", "r²SCAN+rVV10": 2.69, "RPBE": 2.55, "PBEsol": 2.8}, {"member": "Ta", "note": "The surface reacts, and a lower structure may well have been missed.", "r²SCAN+rVV10": 2.54, "RPBE": 2.04, "PBEsol": 2.5}, {"member": "Ti", "note": "The surface reacts, and a lower structure may well have been missed.", "r²SCAN+rVV10": 1.07, "RPBE": 0.82, "PBEsol": 1.07}, {"member": "W", "note": "A reacted structure lies 6.0 eV lower in r²SCAN+rVV10. Its own record lists doubts.", "r²SCAN+rVV10": 5.26, "RPBE": 4.52, "PBEsol": 5.22}, {"member": "Zn", "r²SCAN+rVV10": 1.39, "RPBE": 0.7, "PBEsol": 1.37}], "agreement": {"margin": 0.04, "RPBE against r²SCAN+rVV10": {"on_each_member's_sign": {"agree": 19, "disagree": 0}, "on_each_pair's_order": {"agree": 149, "disagree": 12, "too_close_to_tell": 10}, "mean_difference": -0.455, "mean_absolute_difference_as_percent_of_the_mean_size": 19.0, "mean_absolute_difference_in_changes_between_members_as_percent_of_their_mean_size": 25.1}, "PBEsol against r²SCAN+rVV10": {"on_each_member's_sign": {"agree": 15, "disagree": 0}, "on_each_pair's_order": {"agree": 96, "disagree": 1, "too_close_to_tell": 8}, "mean_difference": 0.0487, "mean_absolute_difference_as_percent_of_the_mean_size": 2.7, "mean_absolute_difference_in_changes_between_members_as_percent_of_their_mean_size": 8.2}}}]}